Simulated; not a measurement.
{"material": "Imma Zn₂SnO₄(001) [spinel (100)] on Fddd SrN₆(001)", "family": "junctions of semiconductors and insulators", "design": {"substrate": "SrN6", "film": "Zn2SnO4", "fit": 1}, "method": "One abrupt interface between two stoichiometric slabs in vacuum, at 0 K, with the film strained to the substrate. Indices are on the axes of each space group's standard setting. Each crystal was relaxed beforehand in r²SCAN+rVV10 in VASP. The learned potential PET-MAD ranked its faces and endings, and with D3 chose the arrangement, and but for magnetic metals and some other magnets set the film's thinning and inner displacements and each slab's far face, which DFT holds as they are. r²SCAN+rVV10 in our DFT code (PAW, 480 eV, dipole correction) relaxed up to 6 Å on each side of the interface, and the same atoms of each slab alone, for up to three pairs of endings. The values are those of the pair with the highest work of separation less the cost of its two cuts, which is the potential's less what the bare slabs gain in DFT. That pair's bare film is then compared, by its shape, with a table, made once beforehand, of the substrates that this library's calculations relaxed for the same cut of its face. Here the most like of them lies clearly above the lowest in a cell that tiles this one, of those with no more paired anions. So the film is also started from that lowest slab, strained to fit, and relaxed and run in the same way as the search's. It ends 0.10 J/m² lower, so the work of separation, the film's bare levels and the dipole are that film's. The field that carries the film's band edges to the interface in the joined cell is still fitted with the search's own film. Band edges are those of the unstrained bulk crystals in HSE06, plus any spin–orbit shift, lined up by the atoms' potentials in each slab's middle, and followed to the interface along any field there. The spin–orbit shifts of SrN₆ and Zn₂SnO₄ are from r²SCAN in VASP.", "check_against_measurements": {"summary": "The valence offsets were compared with published measurements on 103 pairs, whatever face was measured, and the conduction offsets on 40, many of them derived from measured gaps. They were 0.91 and 0.93 eV off (root mean square). Half of the valence offsets were within 0.38 eV, but 19 missed by over 1 eV, and the worst by 3.9 eV. Sorted afterwards, those with a face that is said to be made neutral by a partly filled plane, or with a warning of a field, did no better than predicting no change, and those with a gap of over 6 eV were about 1.2 eV off. The work and the dipole are unchecked. About a fifth of the library was added after this comparison: most of its magnets, ordered alloys and semimetals, every crystal of over 24 atoms, and those with Pr, Nd or a noble gas.", "properties": {"valence offset": {"bar": "missed, with a mean error in a change of 0.92 eV, against a bar of 0.35 and 1.76 for predicting no change", "least_change_taken_as_resolved": "0.95 eV"}, "conduction offset": {"bar": "missed, with a mean error in a change of 0.70 eV, against a bar of 0.35 and 1.42 for predicting no change", "least_change_taken_as_resolved": "0.95 eV"}}}, "known_limit": "Our DFT code often warns that a k-mesh, which is shifted off Γ, lacks the crystal's symmetry. For 107 bulk crystals with that warning, the HSE06 gaps were within 0.1 eV of VASP's. Its effect on the slabs is untested.", "warnings": ["Zn₂SnO₄ is a small ordered cell, which stands for a crystal whose mixed atoms are usually disordered. Its gap and band edges may differ from a random one's by a few tenths of an eV.", "Nothing tests how far the two crystals would react in time, or whether this interface could be grown. Other faces, endings or oxygen contents can give very different values."], "caution": "Some of these results are doubtful; see the notes after them.", "substrate": {"formula": "SrN6", "space_group": "Fddd", "lattice_lengths_A": [6.105, 11.567, 11.611], "face": "(001)", "cells_in_the_ending": 1, "outer_planes_before_relaxing": "N₃, Sr at 1.5 Å, N₆ at 2.9 Å (the cut goes through a plane of N₆, and leaves it partly filled, with N₃)", "on_the_relaxed_bare_face": "each element's outermost atom lies at a depth of 0.0 Å for N and 1.4 Å for Sr", "hse06_gap_eV": 4.91, "r2scan_rvv10_gap_without_spin_orbit_coupling_eV": 4.04, "spin_orbit_coupling_included": true, "bare_ionisation_energy_eV": 7.55, "bare_electron_affinity_eV": 2.64}, "film": {"formula": "Zn2SnO4", "space_group": "Imma", "lattice_lengths_A": [5.984, 6.236, 8.66], "face": "(001)", "cells_in_the_ending": 1, "outer_planes_before_relaxing": "Zn, Zn₂O₄ at 0.9 Å, Zn at 1.9 Å", "on_the_relaxed_bare_face": "each element's outermost atom lies at a depth of 0.0 Å for O, 0.4 Å for Zn and 3.0 Å for Sn", "note": "The lattice lengths are the unstrained crystal's, and the bare levels the strained film's.", "hse06_gap_eV": 2.82, "r2scan_rvv10_gap_without_spin_orbit_coupling_eV": 1.53, "spin_orbit_coupling_included": true, "bare_ionisation_energy_eV": 6.62, "bare_electron_affinity_eV": 3.8}, "fit": "2 cells of Zn₂SnO₄(001) on 2 of SrN₆(001), with [010] along [100], in 70.6 Å² and 266 atoms; the film is strained by −2.1% and −3.4% in the plane and +3.3% along its normal", "values": {"valence_offset_eV": -0.16, "conduction_offset_eV": -2.26, "work_of_separation_J_per_m2": 0.73, "shortest_distance_across_A": 2.03, "interface_dipole_eV": -1.09, "alignment": "staggered (type II), with the lower conduction edge in Zn₂SnO₄ and the higher valence edge in SrN₆"}, "standard_errors": {"valence_offset_eV": 0.06, "conduction_offset_eV": 0.06, "work_of_separation_J_per_m2": 0.04, "shortest_distance_across_A": 0.01, "interface_dipole_eV": 0.31}, "definitions": {"valence_offset_eV": "The film's valence edge less the substrate's.", "conduction_offset_eV": "The film's conduction edge less the substrate's.", "work_of_separation_J_per_m2": "The energy to part the interface into two relaxed slabs, with the film still strained.", "shortest_distance_across_A": "The shortest distance between an atom of the substrate and one of the film.", "interface_dipole_eV": "How far joining raises the film's levels against the substrate's, from where a common vacuum level puts them.", "standard_errors": "Rough allowances for tied endings or joined cells, a field in a slab, charge in r²SCAN's bands or a semimetal's gap on the k-mesh. They aren't statistical, and leave out the method's own error."}, "search": ["the learned potential PET-MAD, with D3's dispersion, relaxed 32 placings of 4 pairs of endings, and has a work of separation of 0.70 J/m² for this one, against its own bare slabs", "SrN₆ ends, before relaxing and in one cell of its face, in N₃, Sr at 1.5 Å, N₆ at 2.9 Å (the cut goes through a plane of N₆, and leaves it partly filled, with N₃)", "Zn₂SnO₄ ends, before relaxing and in one cell of its face, in Zn, Zn₂O₄ at 0.9 Å, Zn at 1.9 Å", "Zn₂SnO₄'s indices are on its ordered cell's axes, and its (001) is the (100) face of its parent spinel"], "other_endings": ["with SrN₆ ending in another arrangement of the same planes, the search's own cells rank 0.05 J/m² behind in the same DFT, and that pair was taken no further", "with SrN₆ ending in another arrangement of the same planes and Zn₂SnO₄ ending in Sn₂O₄, Zn at 1.2 Å, Zn₂O₄ at 2.2 Å, the search's own cells rank 0.19 J/m² behind in the same DFT, and that pair was taken no further", "another pair of endings ties with the first, in this ranking or in the potential's alone, so its values could have come first"], "bonding": "shortest distance across 2.03 Å (Zn–N, the film's atom first); contacts within 1.17 times their covalent radii and 0.7 Å of both atoms' shortest: Zn–N 4.2 per nm² at 2.03–2.16 Å, O–Sr 2.8 per nm² at 2.61–2.65 Å", "structure": {"cell_A": [[6.105, 0.0, 0.0], [0.0, 11.567, 0.0], [0.0, 0.0, 60.48]], "symbols": "N N N Sr N N N N N N Sr N N N N N N Sr N N N N N N Sr N N N N N N Sr N N N N N N Sr N N N N N N Sr N N N N N N Sr N N N N N N Sr N N N N N N Sr N N N N N N Sr N N N N N N Sr N N N N N N Sr N N N N N N Sr N N N O O Sn Sn O O Zn O O Zn Zn O O Zn O O Sn Sn O O Zn O O Zn Zn O O Zn O O Sn Sn O O Zn O O Zn Zn O O Zn O O Sn Sn O O Zn O O Zn Zn O O Zn O O Sn Sn O O Zn O O Zn Zn O O Zn O O Sn Sn O O Zn O O Zn Zn O O Zn O O Sn Sn O O Zn O O Zn Zn O O Zn O O Sn Sn O O Zn O O Zn Zn O O Zn O O Sn Sn O O Zn O O Zn Zn O O Zn O O Sn Sn O O Zn O O Zn Zn O O Zn O O Sn Sn O O Zn O O Zn Zn O O Zn O O Sn Sn O O Zn O O Zn Zn O O Zn", "substrate_atoms": 98, "positions_from_the_learned_potential_A": [[2.06, 3.95, 6.88], [0.96, 1.89, 6.91], [1.51, 2.92, 6.9], [6.1, 0.01, 8.33], [2.15, 0.74, 9.74], [0.9, 5.04, 9.74], [3.05, 11.56, 9.76], [4.57, 2.89, 9.75], [5.46, 2.13, 9.78], [3.69, 3.66, 9.75], [1.53, 2.89, 11.23], [5.47, 3.66, 12.66], [3.69, 2.12, 12.66], [4.58, 2.89, 12.68], [6.1, 0.0, 12.68], [2.16, 5.01, 12.69], [0.89, 0.77, 12.69], [3.05, 0.0, 14.13], [5.22, 0.77, 15.56], [3.94, 5.01, 15.56], [6.1, 0.0, 15.58], [1.53, 2.89, 15.58], [2.41, 2.12, 15.6], [0.64, 3.66, 15.6], [4.58, 2.89, 17.03], [2.41, 3.66, 18.47], [0.64, 2.12, 18.47], [1.53, 2.89, 18.48], [3.05, 0.0, 18.48], [5.22, 5.01, 18.5], [3.94, 0.77, 18.5], [6.1, 0.0, 19.93], [2.16, 0.77, 21.37], [0.89, 5.01, 21.37], [3.05, 0.0, 21.39], [4.58, 2.89, 21.39], [5.47, 2.12, 21.4], [3.69, 3.66, 21.4], [1.5, 2.9, 22.87], [5.31, 3.64, 24.22], [3.72, 1.93, 24.07], [4.52, 2.78, 24.16], [6.09, 0.0, 24.52], [2.08, 5.0, 24.54], [0.85, 0.79, 24.5], [2.99, 0.01, 25.85], [1.95, 2.99, 26.59], [3.11, 2.85, 26.62], [0.78, 3.1, 26.62], [5.12, 9.73, 6.88], [4.01, 7.67, 6.91], [4.56, 8.7, 6.9], [3.05, 5.8, 8.33], [5.2, 6.53, 9.74], [3.95, 10.82, 9.74], [6.1, 5.78, 9.76], [1.52, 8.68, 9.75], [2.41, 7.91, 9.78], [0.64, 9.44, 9.75], [4.58, 8.68, 11.23], [2.41, 9.45, 12.66], [0.64, 7.9, 12.66], [1.53, 8.68, 12.68], [3.05, 5.78, 12.68], [5.22, 10.8, 12.69], [3.94, 6.56, 12.69], [6.1, 5.78, 14.13], [2.16, 6.56, 15.56], [0.89, 10.8, 15.56], [3.05, 5.78, 15.58], [4.58, 8.68, 15.58], [5.47, 7.9, 15.6], [3.69, 9.45, 15.6], [1.53, 8.68, 17.03], [5.47, 9.45, 18.47], [3.69, 7.9, 18.47], [4.58, 8.68, 18.48], [6.1, 5.78, 18.48], [2.16, 10.8, 18.5], [0.89, 6.56, 18.5], [3.05, 5.78, 19.93], [5.22, 6.56, 21.37], [3.94, 10.8, 21.37], [6.1, 5.78, 21.39], [1.53, 8.68, 21.39], [2.41, 7.9, 21.4], [0.64, 9.45, 21.4], [4.57, 8.65, 22.9], [2.34, 9.58, 24.13], [0.75, 7.86, 24.03], [1.54, 8.72, 24.11], [2.98, 5.76, 24.55], [5.22, 10.79, 24.58], [3.88, 6.51, 24.59], [5.98, 5.53, 26.16], [4.62, 8.67, 26.57], [5.68, 8.16, 26.52], [3.57, 9.16, 26.65], [3.3, 10.07, 53.6], [3.3, 6.96, 53.6], [4.82, 5.62, 53.37], [1.77, 5.62, 53.37], [0.25, 6.95, 53.5], [0.25, 10.07, 53.5], [3.3, 8.51, 52.32], [4.9, 5.62, 51.36], [1.69, 5.62, 51.36], [0.24, 7.09, 51.3], [0.24, 9.93, 51.3], [1.71, 8.51, 51.12], [4.88, 8.51, 51.12], [3.3, 5.62, 50.27], [0.25, 7.12, 49.08], [0.25, 9.91, 49.08], [1.77, 8.51, 49.05], [4.82, 8.51, 49.05], [3.3, 9.9, 48.99], [3.3, 7.12, 48.99], [0.24, 5.62, 47.76], [1.85, 8.51, 47.0], [4.75, 8.51, 47.0], [3.3, 9.96, 46.82], [3.3, 7.07, 46.82], [4.74, 5.62, 46.63], [1.85, 5.62, 46.63], [0.25, 8.52, 45.87], [3.3, 10.01, 44.61], [3.3, 7.02, 44.61], [4.82, 5.62, 44.58], [1.77, 5.62, 44.58], [0.25, 7.02, 44.55], [0.24, 10.01, 44.55], [3.3, 8.52, 43.29], [4.9, 5.62, 42.53], [1.69, 5.62, 42.53], [0.25, 7.07, 42.34], [0.24, 9.96, 42.35], [1.69, 8.51, 42.16], [4.9, 8.51, 42.16], [3.3, 5.62, 41.4], [0.24, 7.12, 40.13], [0.25, 9.91, 40.14], [1.77, 8.52, 40.11], [4.82, 8.51, 40.11], [3.3, 9.91, 40.08], [3.3, 7.12, 40.08], [0.24, 5.62, 38.82], [1.85, 8.51, 38.05], [4.75, 8.51, 38.05], [3.3, 9.96, 37.87], [3.3, 7.07, 37.87], [4.74, 5.62, 37.68], [1.85, 5.62, 37.68], [0.25, 8.52, 36.92], [3.3, 10.01, 35.66], [3.3, 7.02, 35.66], [4.82, 5.62, 35.63], [1.77, 5.62, 35.63], [0.25, 7.02, 35.6], [0.24, 10.01, 35.6], [3.3, 8.52, 34.34], [4.9, 5.61, 33.58], [1.69, 5.6, 33.58], [0.26, 7.03, 33.37], [0.23, 9.94, 33.42], [1.68, 8.51, 33.22], [4.9, 8.47, 33.22], [3.29, 5.6, 32.48], [0.26, 7.1, 31.16], [0.2, 9.91, 31.13], [1.77, 8.55, 31.18], [4.8, 8.45, 31.19], [3.32, 9.89, 31.17], [3.23, 7.06, 31.12], [0.07, 5.52, 29.75], [1.94, 8.68, 29.14], [4.74, 8.3, 29.17], [3.46, 9.83, 28.82], [3.13, 6.8, 28.97], [4.55, 5.52, 28.47], [1.3, 6.14, 28.35], [0.37, 7.89, 28.38], [3.3, 4.28, 53.6], [3.3, 1.18, 53.6], [4.82, 11.41, 53.37], [1.77, 11.41, 53.37], [0.25, 1.17, 53.5], [0.25, 4.29, 53.5], [3.3, 2.73, 52.32], [4.9, 11.4, 51.36], [1.69, 11.4, 51.36], [0.24, 1.31, 51.3], [0.24, 4.15, 51.3], [1.71, 2.73, 51.12], [4.88, 2.73, 51.12], [3.3, 11.41, 50.27], [0.25, 1.34, 49.08], [0.25, 4.12, 49.08], [1.77, 2.73, 49.05], [4.82, 2.73, 49.05], [3.3, 4.12, 48.99], [3.3, 1.34, 48.99], [0.24, 11.41, 47.76], [1.85, 2.73, 47.0], [4.75, 2.73, 47.0], [3.3, 4.17, 46.82], [3.3, 1.28, 46.82], [4.74, 11.41, 46.63], [1.85, 11.4, 46.63], [0.25, 2.73, 45.87], [3.3, 4.22, 44.61], [3.3, 1.24, 44.61], [4.82, 11.41, 44.58], [1.77, 11.41, 44.58], [0.25, 1.24, 44.55], [0.24, 4.23, 44.55], [3.3, 2.73, 43.29], [4.9, 11.4, 42.53], [1.69, 11.4, 42.53], [0.25, 1.28, 42.34], [0.24, 4.17, 42.35], [1.69, 2.73, 42.16], [4.9, 2.73, 42.16], [3.3, 11.41, 41.4], [0.24, 1.33, 40.13], [0.25, 4.13, 40.14], [1.77, 2.73, 40.11], [4.82, 2.73, 40.11], [3.3, 4.13, 40.08], [3.3, 1.33, 40.08], [0.24, 11.41, 38.82], [1.85, 2.73, 38.05], [4.75, 2.73, 38.05], [3.3, 4.17, 37.87], [3.3, 1.28, 37.87], [4.74, 11.41, 37.68], [1.85, 11.4, 37.68], [0.25, 2.73, 36.92], [3.3, 4.22, 35.66], [3.3, 1.24, 35.66], [4.82, 11.41, 35.63], [1.77, 11.41, 35.63], [0.25, 1.24, 35.6], [0.24, 4.23, 35.6], [3.3, 2.73, 34.34], [4.91, 11.38, 33.58], [1.69, 11.39, 33.58], [0.26, 1.25, 33.36], [0.22, 4.15, 33.43], [1.69, 2.74, 33.23], [4.91, 2.69, 33.22], [3.3, 11.38, 32.48], [0.3, 1.33, 31.14], [0.23, 4.15, 31.16], [1.81, 2.79, 31.2], [4.85, 2.68, 31.17], [3.38, 4.12, 31.16], [3.28, 1.31, 31.16], [0.1, 11.26, 29.68], [1.99, 2.89, 29.2], [4.83, 2.55, 29.12], [3.5, 3.99, 28.72], [3.17, 1.07, 29.09], [4.52, 11.35, 28.59], [1.44, 0.33, 28.36], [0.38, 1.99, 28.35]], "relaxed_positions_A": [[2.06, 3.95, 6.88], [0.96, 1.89, 6.91], [1.51, 2.92, 6.9], [6.1, 0.01, 8.33], [2.15, 0.74, 9.74], [0.9, 5.04, 9.74], [3.05, 11.56, 9.76], [4.57, 2.89, 9.75], [5.46, 2.13, 9.78], [3.69, 3.66, 9.75], [1.53, 2.89, 11.23], [5.47, 3.66, 12.66], [3.69, 2.12, 12.66], [4.58, 2.89, 12.68], [6.1, 0.0, 12.68], [2.16, 5.01, 12.69], [0.89, 0.77, 12.69], [3.05, 0.0, 14.13], [5.22, 0.77, 15.56], [3.94, 5.01, 15.56], [6.1, 0.0, 15.58], [1.53, 2.89, 15.58], [2.41, 2.12, 15.6], [0.64, 3.66, 15.6], [4.58, 2.89, 17.03], [2.41, 3.66, 18.47], [0.64, 2.12, 18.47], [1.53, 2.89, 18.48], [3.05, 0.0, 18.48], [5.22, 5.01, 18.5], [3.94, 0.77, 18.5], [6.1, 0.0, 19.93], [2.16, 0.77, 21.37], [0.89, 5.01, 21.37], [3.05, 0.0, 21.39], [4.58, 2.89, 21.39], [5.47, 2.12, 21.4], [3.69, 3.66, 21.4], [1.51, 2.9, 22.86], [5.38, 3.62, 24.22], [3.65, 2.05, 24.39], [4.53, 2.83, 24.31], [5.99, 0.01, 24.35], [2.11, 5.12, 24.25], [0.77, 0.77, 24.39], [2.82, -0.1, 25.78], [2.49, 3.68, 26.53], [3.59, 4.06, 26.6], [1.38, 3.29, 26.49], [5.12, 9.73, 6.88], [4.01, 7.67, 6.91], [4.56, 8.7, 6.9], [3.05, 5.8, 8.33], [5.2, 6.53, 9.74], [3.95, 10.82, 9.74], [6.1, 5.78, 9.76], [1.52, 8.68, 9.75], [2.41, 7.91, 9.78], [0.64, 9.44, 9.75], [4.58, 8.68, 11.23], [2.41, 9.45, 12.66], [0.64, 7.9, 12.66], [1.53, 8.68, 12.68], [3.05, 5.78, 12.68], [5.22, 10.8, 12.69], [3.94, 6.56, 12.69], [6.1, 5.78, 14.13], [2.16, 6.56, 15.56], [0.89, 10.8, 15.56], [3.05, 5.78, 15.58], [4.58, 8.68, 15.58], [5.47, 7.9, 15.6], [3.69, 9.45, 15.6], [1.53, 8.68, 17.03], [5.47, 9.45, 18.47], [3.69, 7.9, 18.47], [4.58, 8.68, 18.48], [6.1, 5.78, 18.48], [2.16, 10.8, 18.5], [0.89, 6.56, 18.5], [3.05, 5.78, 19.93], [5.22, 6.56, 21.37], [3.94, 10.8, 21.37], [6.1, 5.78, 21.39], [1.53, 8.68, 21.39], [2.41, 7.9, 21.4], [0.64, 9.45, 21.4], [4.54, 8.65, 22.84], [2.25, 9.45, 24.23], [0.67, 7.73, 23.98], [1.46, 8.59, 24.12], [3.02, 5.84, 24.38], [5.09, 10.82, 24.33], [3.94, 6.57, 24.53], [6.02, 5.59, 25.98], [5.08, 8.79, 26.54], [6.14, 8.27, 26.51], [4.04, 9.3, 26.6], [3.88, 10.17, 53.53], [3.88, 7.07, 53.53], [5.4, 5.73, 53.3], [2.35, 5.73, 53.3], [0.83, 7.06, 53.43], [0.82, 10.18, 53.43], [3.88, 8.62, 52.25], [5.48, 5.73, 51.29], [2.27, 5.73, 51.28], [0.82, 7.2, 51.22], [0.82, 10.04, 51.23], [2.29, 8.62, 51.04], [5.46, 8.62, 51.04], [3.88, 5.73, 50.2], [0.82, 7.23, 49.01], [0.82, 10.01, 49.01], [2.35, 8.62, 48.98], [5.4, 8.62, 48.98], [3.88, 10.01, 48.91], [3.88, 7.23, 48.92], [0.82, 5.73, 47.69], [2.43, 8.62, 46.93], [5.32, 8.62, 46.93], [3.88, 10.07, 46.74], [3.88, 7.17, 46.75], [5.32, 5.73, 46.56], [2.43, 5.73, 46.56], [0.82, 8.62, 45.8], [3.87, 10.12, 44.54], [3.88, 7.13, 44.54], [5.4, 5.73, 44.51], [2.35, 5.73, 44.51], [0.83, 7.13, 44.48], [0.82, 10.12, 44.48], [3.88, 8.62, 43.22], [5.48, 5.73, 42.46], [2.27, 5.73, 42.46], [0.82, 7.17, 42.27], [0.82, 10.07, 42.27], [2.27, 8.62, 42.09], [5.48, 8.62, 42.09], [3.88, 5.73, 41.32], [0.82, 7.22, 40.06], [0.82, 10.02, 40.06], [2.35, 8.62, 40.03], [5.4, 8.62, 40.03], [3.88, 10.02, 40.01], [3.87, 7.22, 40.01], [0.82, 5.73, 38.74], [2.43, 8.62, 37.98], [5.32, 8.62, 37.98], [3.88, 10.07, 37.8], [3.88, 7.17, 37.8], [5.32, 5.73, 37.61], [2.43, 5.73, 37.61], [0.82, 8.62, 36.85], [3.87, 10.12, 35.59], [3.88, 7.13, 35.59], [5.4, 5.73, 35.56], [2.35, 5.73, 35.56], [0.83, 7.13, 35.53], [0.82, 10.12, 35.53], [3.88, 8.62, 34.27], [5.48, 5.72, 33.52], [2.27, 5.71, 33.52], [0.84, 7.15, 33.3], [0.81, 10.06, 33.34], [2.25, 8.63, 33.16], [5.48, 8.59, 33.16], [3.87, 5.71, 32.39], [0.83, 7.23, 31.13], [0.77, 10.04, 31.09], [2.33, 8.67, 31.11], [5.37, 8.58, 31.13], [3.89, 10.01, 31.12], [3.8, 7.2, 31.08], [0.67, 5.65, 29.72], [2.48, 8.85, 29.08], [5.31, 8.44, 29.13], [4.02, 9.96, 28.78], [3.71, 6.94, 28.94], [5.18, 5.7, 28.49], [1.93, 6.26, 28.37], [0.93, 7.96, 28.3], [3.88, 4.39, 53.53], [3.88, 1.28, 53.53], [5.4, 11.51, 53.3], [2.35, 11.51, 53.3], [0.83, 1.28, 53.43], [0.82, 4.4, 53.43], [3.88, 2.84, 52.25], [5.48, 11.51, 51.29], [2.27, 11.51, 51.28], [0.82, 1.41, 51.22], [0.82, 4.26, 51.23], [2.29, 2.84, 51.04], [5.46, 2.84, 51.04], [3.88, 11.51, 50.2], [0.82, 1.44, 49.01], [0.82, 4.23, 49.01], [2.35, 2.84, 48.98], [5.4, 2.84, 48.98], [3.88, 4.23, 48.91], [3.88, 1.45, 48.92], [0.82, 11.51, 47.69], [2.43, 2.84, 46.93], [5.32, 2.84, 46.93], [3.88, 4.28, 46.74], [3.88, 1.39, 46.75], [5.32, 11.51, 46.56], [2.43, 11.51, 46.56], [0.82, 2.84, 45.8], [3.87, 4.33, 44.54], [3.88, 1.34, 44.54], [5.4, 11.51, 44.51], [2.35, 11.51, 44.51], [0.83, 1.34, 44.48], [0.82, 4.33, 44.48], [3.88, 2.84, 43.22], [5.48, 11.51, 42.46], [2.27, 11.51, 42.46], [0.82, 1.39, 42.27], [0.82, 4.28, 42.27], [2.27, 2.84, 42.09], [5.48, 2.84, 42.09], [3.88, 11.51, 41.32], [0.82, 1.44, 40.06], [0.82, 4.24, 40.06], [2.35, 2.84, 40.03], [5.4, 2.84, 40.03], [3.88, 4.24, 40.01], [3.87, 1.44, 40.01], [0.82, 11.51, 38.74], [2.43, 2.84, 37.98], [5.32, 2.84, 37.98], [3.88, 4.28, 37.8], [3.88, 1.39, 37.8], [5.32, 11.51, 37.61], [2.43, 11.51, 37.61], [0.82, 2.84, 36.85], [3.87, 4.33, 35.59], [3.88, 1.34, 35.59], [5.4, 11.51, 35.56], [2.35, 11.51, 35.56], [0.83, 1.34, 35.53], [0.82, 4.33, 35.53], [3.88, 2.84, 34.27], [5.49, 11.51, 33.52], [2.27, 11.51, 33.52], [0.83, 1.37, 33.29], [0.8, 4.27, 33.34], [2.27, 2.85, 33.14], [5.49, 2.8, 33.12], [3.88, 11.51, 32.41], [0.89, 1.44, 31.06], [0.82, 4.24, 31.08], [2.39, 2.89, 31.11], [5.44, 2.79, 31.06], [3.96, 4.23, 31.07], [3.87, 1.42, 31.07], [0.68, 11.4, 29.62], [2.61, 2.94, 29.1], [5.42, 2.7, 29.0], [4.08, 4.18, 28.7], [3.75, 1.18, 28.97], [5.11, 11.46, 28.58], [1.99, 0.44, 28.19], [0.99, 2.16, 28.2]], "largest_force_eV_per_A": 0.087}, "notes_on_the_results": {"warnings": ["SrN₆'s bare levels, and so the dipole, are those of its partly filled plane, and may be far from a real surface's. So may the line-up, where the crystals hardly bond.", "The joined cell has rearranged, moving an atom of N in SrN₆ by 2.4 Å, and another search could end elsewhere.", "Alone, the slab of Zn₂SnO₄ has rearranged, moving an atom of Zn by 2.3 Å. Its bare levels are that slab's, and the work is measured against it.", "The joined cell is the search's own, and wasn't started again from the lower bare film, so it may not be the lowest. A lower one would have a higher work, and could have another line-up and dipole.", "The comparison with measurements had each search's own bare slabs and joined cell, so it doesn't test a work that is found this way."]}, "run_times": ["structure search with the learned potential PET-MAD and D3 (266 atoms): 1,258 s on 16 vCPUs (AMD EPYC).", "r²SCAN+rVV10 potentials and edges of a bulk crystal in our DFT code, 2 runs (14 atoms): 7 to 10 s each on 16 vCPUs (AMD EPYC).", "HSE06 band edges of a bulk crystal in our DFT code, 2 runs (14 atoms): 13 to 15 s each on 16 vCPUs (AMD EPYC).", "r²SCAN+rVV10 relaxation of a slab in our DFT code, 9 runs (98 to 266 atoms): 99 to 3,748 s each on 16 vCPUs (AMD EPYC, Intel Xeon).", "r²SCAN+rVV10 single point of a slab in our DFT code, 7 runs (98 to 266 atoms): 38 to 320 s each on 16 vCPUs (AMD EPYC).", "r²SCAN+rVV10 relaxation of the film that starts from the table's slab in our DFT code (168 atoms): 284 s on 16 vCPUs (Intel Xeon).", "r²SCAN+rVV10 single point of the film that starts from the table's slab in our DFT code (168 atoms): 112 s on 16 vCPUs (Intel Xeon).", "HSE06 band edges of SrN₆, at listed points and over the zone, in our DFT code (14 atoms): 21 s on 16 vCPUs (AMD EPYC).", "HSE06 band edges of Zn₂SnO₄, at listed points and over the zone, in our DFT code (14 atoms): 13 s on 16 vCPUs (Intel Xeon)."]}